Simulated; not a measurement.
{"material": "amorphous Al₆₈Si₂₆Ti₆ oxide", "family": "silicate, aluminate and oxynitride glasses", "design": {"Al": 68, "Mg": 0, "Sr": 0, "La": 0, "Y": 0, "Sc": 0, "Ta": 0, "Ti": 6, "nitrogen": 0}, "nominal_atomic_percent": {"Al": 25.56, "Si": 9.77, "Ti": 2.26, "O": 62.41}, "method": "One small cell of this glass, which a learned potential quenched from the melt. r²SCAN in the DFT code relaxed the atoms without spin, in a cell whose volume the potential had set, and HSE06 was run on the result. A gap lies between a cell's highest filled and lowest empty levels at Γ, so tail and defect states count. The formation energy is from the elements' crystals and O₂ and N₂ molecules, with no correction. The quench is many orders of magnitude faster than any real melt's, and the glass has no hydrogen or pores, so a deposited film may be denser or lighter. This composition may crystallise or unmix when it is really melted.", "check_against_measurements": "None of these values has been checked against measurements.", "atoms_in_the_cell": {"Al": 20, "O": 50, "Si": 8, "Ti": 2}, "shows_crystalline_order": false, "formation_energy_ev_per_atom": -3.058, "r2scan_gap_ev": 2.888, "hse06_gap_ev": 4.306, "relaxation": {"converged": true, "steps": 7, "energy_change_ev": -0.076, "largest_force_left_ev_per_angstrom": 0.035}, "structure_from_the_learned_potential": {"cubic_cell_side_angstrom": 10.004, "positions_angstrom": {"Al": [[8.094, 1.932, 1.22], [6.401, 2.798, 8.466], [6.415, 3.995, 0.951], [2.567, 8.752, 2.339], [1.871, 1.258, 3.196], [5.651, 1.854, 5.892], [4.101, 6.193, 4.253], [9.877, 5.498, 6.592], [6.549, 9.82, 8.441], [7.337, 0.257, 4.216], [9.121, 5.175, 1.678], [9.325, 1.195, 8.31], [2.328, 4.451, 1.977], [4.879, 6.587, 1.818], [5.641, 7.355, 6.304], [0.104, 0.333, 5.437], [8.094, 8.374, 6.692], [5.943, 6.135, 9.277], [4.037, 9.575, 5.055], [7.241, 7.078, 3.764]], "O": [[3.872, 5.065, 5.506], [4.703, 2.485, 4.5], [4.398, 8.332, 2.166], [9.814, 1.682, 6.602], [2.741, 2.809, 2.742], [6.97, 8.704, 3.142], [8.796, 6.427, 3.047], [3.363, 4.268, 8.019], [3.162, 8.593, 8.134], [8.581, 9.439, 5.259], [3.404, 5.757, 2.616], [8.323, 9.765, 7.984], [5.125, 3.652, 2.075], [7.428, 0.992, 2.554], [9.228, 7.005, 7.506], [6.158, 9.524, 0.131], [6.732, 2.279, 0.177], [0.751, 4.546, 7.775], [8.164, 3.714, 1.656], [5.858, 1.256, 7.706], [2.291, 8.415, 0.537], [0.552, 6.167, 5.12], [2.024, 6.411, 8.864], [6.314, 5.838, 1.098], [2.038, 4.209, 0.283], [3.356, 0.45, 6.444], [7.25, 7.129, 5.53], [8.134, 2.637, 7.933], [5.691, 6.296, 3.502], [5.69, 0.205, 4.983], [4.382, 6.874, 9.945], [0.451, 1.318, 4.096], [1.266, 0.427, 8.54], [6.054, 4.373, 9.203], [7.312, 7.182, 9.063], [5.574, 3.466, 6.83], [4.661, 1.062, 2.182], [0.73, 5.086, 2.573], [9.634, 8.339, 9.885], [9.382, 1.204, 0.147], [6.29, 8.632, 7.211], [9.308, 5.785, 0.085], [8.804, 4.264, 5.927], [5.252, 6.068, 7.453], [7.458, 1.957, 5.37], [4.258, 7.764, 5.227], [1.52, 0.282, 1.77], [2.905, 9.889, 3.754], [1.325, 7.665, 3.038], [1.101, 9.208, 6.312]], "Si": [[4.478, 4.669, 6.93], [8.898, 7.037, 9.182], [2.239, 9.702, 7.337], [3.006, 7.557, 9.367], [0.443, 6.453, 3.569], [8.551, 2.751, 6.315], [1.99, 4.775, 8.762], [4.443, 2.501, 2.934]], "Ti": [[5.84, 9.684, 1.863], [0.715, 9.725, 0.222]]}}, "structure_relaxed_by_dft": {"cubic_cell_side_angstrom": 10.004, "positions_angstrom": {"Al": [[8.077, 1.926, 1.217], [6.362, 2.799, 8.467], [6.414, 3.99, 0.942], [2.568, 8.755, 2.325], [1.858, 1.242, 3.204], [5.647, 1.856, 5.881], [4.107, 6.187, 4.248], [9.891, 5.492, 6.595], [6.517, 9.82, 8.45], [7.343, 0.253, 4.212], [9.111, 5.172, 1.683], [9.233, 1.245, 8.314], [2.334, 4.433, 1.978], [4.897, 6.574, 1.822], [5.64, 7.351, 6.304], [0.111, 0.347, 5.459], [8.083, 8.394, 6.697], [5.952, 6.129, 9.274], [4.053, 9.566, 5.042], [7.24, 7.089, 3.763]], "O": [[3.843, 5.072, 5.506], [4.702, 2.477, 4.48], [4.391, 8.309, 2.182], [9.797, 1.691, 6.632], [2.741, 2.784, 2.741], [6.957, 8.709, 3.147], [8.806, 6.43, 3.048], [3.359, 4.273, 8.027], [3.191, 8.551, 8.096], [8.587, 9.454, 5.272], [3.404, 5.748, 2.613], [8.292, 9.785, 7.992], [5.103, 3.651, 2.046], [7.434, 0.996, 2.559], [9.236, 7.0, 7.514], [6.161, 9.514, 0.151], [6.715, 2.265, 0.175], [0.756, 4.539, 7.788], [8.159, 3.709, 1.638], [5.835, 1.258, 7.711], [2.311, 8.44, 0.517], [0.568, 6.179, 5.127], [2.032, 6.41, 8.883], [6.328, 5.835, 1.092], [2.042, 4.2, 0.285], [3.378, 0.442, 6.433], [7.257, 7.144, 5.531], [8.097, 2.669, 7.928], [5.699, 6.287, 3.499], [5.699, 0.211, 4.981], [4.394, 6.874, 9.945], [0.444, 1.333, 4.11], [1.358, 0.407, 8.568], [6.054, 4.37, 9.212], [7.317, 7.194, 9.08], [5.555, 3.466, 6.826], [4.686, 1.063, 2.161], [0.729, 5.066, 2.579], [9.653, 8.348, 9.874], [9.379, 1.229, 0.127], [6.281, 8.631, 7.215], [9.319, 5.793, 0.095], [8.812, 4.27, 5.922], [5.249, 6.063, 7.452], [7.456, 1.969, 5.373], [4.272, 7.761, 5.215], [1.465, 0.263, 1.784], [2.9, 9.885, 3.751], [1.347, 7.648, 3.04], [1.112, 9.221, 6.323]], "Si": [[4.464, 4.672, 6.925], [8.905, 7.044, 9.186], [2.277, 9.683, 7.332], [3.024, 7.557, 9.362], [0.45, 6.439, 3.569], [8.536, 2.767, 6.315], [1.996, 4.783, 8.775], [4.447, 2.495, 2.917]], "Ti": [[5.831, 9.683, 1.869], [0.732, 9.739, 0.195]]}}, "run_times": ["a learned potential's quench at 7 K/ps in LAMMPS, 4 melts to a run, 4 runs (399 atoms): 2,547 to 2,585 s each on 4 vCPUs (AMD EPYC).", "a learned potential's quench of 6 small cells in LAMMPS (80 atoms): 162 s on 4 vCPUs (AMD EPYC).", "r²SCAN relaxation, 6 runs (77 to 80 atoms): 14 to 54 s each on 16 vCPUs (AMD EPYC, Intel Xeon).", "r²SCAN single point, 6 runs (77 to 80 atoms): 4 to 8 s each on 16 vCPUs (AMD EPYC, Intel Xeon).", "HSE06 single point, 6 runs (77 to 80 atoms): 11 to 18 s each on 16 vCPUs (AMD EPYC)."]}